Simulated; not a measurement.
{"reaction": "ReF6 + HCOOH → Re(HCOO)F5 + HF", "what": "Protolysis in the gas: the HCOO of HCOOH takes the place of F on Re, and that leaves with its H.", "abbreviations": {"HCOO": "formate"}, "about": "One reaction of two uncharged molecules in the gas. The first is a precursor for atomic layer or chemical vapour deposition, a fragment of one or the product of its earlier exchanges, and the other a co-reactant, etchant, by-product or radical that it may meet. Such reactions run where doses overlap, and are only analogues of those on a surface. The reaction was listed by rule, so the same pair may react faster in another way, and its molecules may never have been made. Each is taken as a monomer, though some, such as BH3 and many of Al's, dimerise. Formulas show which atoms are joined, and no multiple bonds.", "method": {"program": "PySCF 2.15.1, in Gaussian basis sets with density fitting. Elements beyond Kr have scalar-relativistic core potentials, and lighter ones no relativity.", "search": "The learned potential OrbMol-v2 searched each molecule's shapes, conformers and spins. It sought the path from random guesses with the bonds half made, and by drawing the free molecules together, and followed each saddle down on both sides. Isomers of one complex are taken to interconvert freely.", "structures": "The lowest few forms of each molecule and the lowest path's saddles were relaxed in ωB97X-D3(BJ), in def2-TZVP with def2-SVP on C and H. So were that path's intermediates, and the reactants' complex and the deepest one where the potential binds them by over 34 kJ/mol, in one whole spin. That functional also gave the harmonic vibrations (by finite differences), the dipoles, the Mayer bond orders and the Hirshfeld charges, whose free atoms are spherical, spin-restricted Hartree–Fock ones.", "energies": "Single points on those structures in def2-TZVPD, with no counterpoise correction. ωB97M-V is the main method, and each molecule has the spin that is lowest in it. Open shells are unrestricted, and so is a singlet saddle, pair's complex or molecule with a partly filled d shell, where ωB97X-D3(BJ) finds that lower. Those states were tested for stability only in that functional, from which the others start. The d⁰ molecules of Cr, Ru and Os were tested too, unless a doubt says otherwise, but are taken as open shells only where all four functionals prefer that by 8 kJ/mol or more, since exact exchange favours it. Other singlet molecules are restricted and untested. r²SCAN has no exact exchange, and usually puts barriers too low. Spin–orbit coupling is left out, but for the levels of free O, OH and halogen atoms, which are from separate first-order PBE0 runs in our DFT code.", "CCSD(T)": "On restricted Hartree–Fock orbitals with a frozen core, in def2-TZVPP, plus MP2's change on going to def2-QZVPP. It isn't extrapolated to a complete basis. Transition metals' outer s and p shells, and the d shells of Ga to Br and In to I, are correlated in these valence bases with no counterpoise correction, which overbinds their saddles and complexes (by up to 26 kJ/mol, or 39%, in a few tests in MP2).", "thermal_terms": "Ideal gases at 1 bar, of rigid rotors with unscaled harmonic vibrations, each in one conformer. The entropy of modes under about 100 cm⁻¹ is damped by Grimme's formula. All the methods share these terms.", "rates": "Transition-state theory from the free reactants over each saddle, with Eckart's tunnelling. That is in series with their meeting, as hard spheres 5 Å across, and with the products' parting, by detailed balance with such a meeting (or for a single product, with its falling apart at kT/h). They're forward rates, in the limit of high pressure, with any complex in a steady state. An error of 10 kJ/mol changes one eightfold at 300 °C. The shared entropies' error can be tenfold too, and isn't in the spread."}, "known_errors": ["Against measurements on small molecules, ωB97M-V missed three of our five marks. Its reaction enthalpies are off by 7 kJ/mol on average (8%) in 27 cases with no transition metal, which passed, and by 20 (24%) in 14 with one, which missed. Its 16 rates of abstraction are off threefold on average, which passed. Its 12 other rates are off twentyfold, and their changes between like cases by 106%, which missed. The worst are its only two of transition metals: Ti(NMe2)4 with NH3 is ten million times too slow, for no known reason, and Fe(CO)4 with H2, which changes spin, 20,000 times too fast. Its 20 activation energies are off by 7 kJ/mol (42%), which missed. In that order CCSD(T), which lacks that Ti case, is off by 6%, 16%, elevenfold, eightfold and 21%. Four more cases have no calculated rate. Nearly all the rates are of silanes and germanes, and none is of Mo, W, Ru, Rh or Ir, nor of an exchange between centres, a silylation, an addition to an oxo or a transfer of O.", "In 47 random cases with a rate, most of them small, a separate search from other random starts gave one over ten times higher in 1 (2%), by 300,000 times, and over ten times lower in 2.", "DFT refines only the potential's lowest saddle for a stage, unless that fails. "], "molecules": {"ReF6": {"spin": "doublet", "reacting_bonds": ["Re–F 1.82 Å, order 1.07"], "charges_e": ["Re +0.92"], "dipole_D": 0.0, "symmetry_number": 24}, "HCOOH": {"spin": "singlet", "reacting_bonds": ["H–O 0.97 Å, order 0.95"], "dipole_D": 1.52, "symmetry_number": 1}, "Re(HCOO)F5": {"spin": "doublet", "reacting_bonds": ["Re–O 2.13 Å, order 0.63; summed over that group's 2 donor atoms, 1.26"], "charges_e": ["Re +0.86"], "dipole_D": 4.72, "symmetry_number": 2}, "HF": {"spin": "singlet", "reacting_bonds": ["H–F 0.93 Å, order 0.97"], "dipole_D": 1.9, "symmetry_number": 1}}, "reaction_enthalpy_at_298_K_kJ_mol": {"ωB97M-V": 24.1, "PW6B95-D3(BJ)": 21.5, "PBE0-D3(BJ)": 26.1, "r²SCAN-D4": 24.6, "CCSD(T)": 7.2, "range": "18.9 kJ/mol, 91% of their mean size", "signs": "agree"}, "of_which_zero_point_kJ_mol": -0.6, "reaction_entropy_at_298_K_J_mol_K": -39.6, "ωB97M-V_reaction_free_energy_at_1_bar_kJ_mol": {"100 °C": 38.7, "200 °C": 42.2, "300 °C": 45.5, "400 °C": 48.7}, "paths": [{"whole_spin": "doublet", "tries": 192, "path": "The lowest found. A lower one may exist.", "stages": [{"saddle_between": "the reactants' complex and the products' complex, by descents in DFT", "imaginary_mode_cm-1": "127i", "enthalpy_over_the_free_reactants_at_298_K_kJ_mol": {"ωB97M-V": 38.6, "PW6B95-D3(BJ)": 39.9, "PBE0-D3(BJ)": 41.0, "r²SCAN-D4": 32.5, "range": "8.5 kJ/mol, 22% of their mean size", "signs": "agree"}, "of_which_zero_point_kJ_mol": 5.6, "entropy_at_298_K_J_mol_K": -176.9, "parting": ["Re–F 2.57 Å, order 0.21", "H–O 1.56 Å, order 0.14"], "forming": ["Re–O 1.95 Å, order 0.85; summed over that group's 2 donor atoms, 0.93", "H–F 0.97 Å, order 0.84"], "charge_on_the_first_reactants_atoms_e": -0.06, "spin_on_them": 0.94, "structure_Å": "Re 0.00 0.00 0.00; F 0.52 -0.71 -1.63; F 1.55 -0.85 0.43; F 0.80 0.29 2.42; F 0.90 1.58 -0.28; F -1.39 0.46 -1.13; F -1.17 0.82 1.14; O -0.92 -1.67 0.41; C -1.00 -2.25 1.59; H -1.60 -3.19 1.56; O -0.50 -1.84 2.62; H 0.35 -0.54 2.69"}]}], "rates": {"°C": [100, 200, 300, 400], "log10_rate_constant_cm3_per_molecule_and_s": {"ωB97M-V": [-21.1, -19.8, -18.9, -18.3], "PW6B95-D3(BJ)": [-21.3, -19.9, -19.0, -18.4], "PBE0-D3(BJ)": [-21.4, -20.1, -19.1, -18.5], "r²SCAN-D4": [-20.2, -19.1, -18.4, -17.8], "range": [1.2, 1.0, 0.7, 0.7]}, "ωB97M-V_log10_chance_per_collision": [-11.6, -10.4, -9.5, -8.9], "ωB97M-V_limited_at_300_°C_by": "a saddle", "ωB97M-V_tunnelling_factor_at_the_highest_saddle": [1.0, 1.0, 1.0, 1.0]}, "doubts": ["An open 5d shell has strong spin–orbit coupling, which is left out, and can move these energies by tens of kJ/mol."], "run_times": ["search over shapes, conformers and spins, with the learned potential OrbMol-v2, 4 runs (2 to 10 atoms): 12 to 30 s each on 4 vCPUs (AMD EPYC, Intel Xeon).", "ωB97X-D3(BJ) relaxations and vibrations, and single points in four functionals, in PySCF (7 atoms): 1,198 s on 16 vCPUs (AMD EPYC).", "ωB97X-D3(BJ) relaxations and vibrations, and single points in four functionals, in PySCF, 2 runs (2 to 5 atoms): 10 to 63 s each on 4 vCPUs (AMD EPYC).", "ωB97X-D3(BJ) relaxations and vibrations, and single points in four functionals, in PySCF (10 atoms): 3,695 s on 8 vCPUs (AMD EPYC).", "search for a reaction's path, with the learned potential OrbMol-v2, 2 runs (12 atoms): 418 to 881 s each on 16 vCPUs (AMD EPYC).", "ωB97X-D3(BJ) saddle search and vibrations, and single points in four functionals, in PySCF (12 atoms): 4,322 s on 16 vCPUs (AMD EPYC).", "CCSD(T) in a triple-zeta basis, and MP2 in that and a quadruple-zeta one, in PySCF (7 atoms): 3,675 s on 16 vCPUs (AMD EPYC).", "CCSD(T) in a triple-zeta basis, and MP2 in that and a quadruple-zeta one, in PySCF, 2 runs (2 to 5 atoms): 4 to 26 s each on 4 vCPUs (AMD EPYC).", "CCSD(T) in a triple-zeta basis, and MP2 in that and a quadruple-zeta one, in PySCF (10 atoms): 15,460 s on 32 vCPUs (AMD EPYC)."]}